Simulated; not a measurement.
{"formula": "Rb3CmAt6", "space_group": "C2", "property": "Bader charges", "method": {"name": "r²SCAN+rVV10, with Bader's analysis of the density", "program": "our DFT code", "known_error": "In our tests on over 100 crystals, our DFT code's and VASP's mean charges of an element differed by 0.01 e in the median, and by about 0.3 e at most, in perchlorates, where our DFT code's match a calculation with all the electrons."}, "notes": ["A Bader charge is not an oxidation state: in a salt it's usually smaller, and in an alloy it also counts how the atoms share the space.", "Our own script averages the atoms' charges, and gives any maximum of the density on a bond between two like atoms of a non-metal or metalloid to those atoms.", "The values leave out spin–orbit coupling.", "The remaining notes are on the crystal's structure and ground state.", "Nearly all the compounds of At and Cm from which the hull is built are copies of like elements' compounds, so a missing competing phase is likelier than usual.", "Spin–orbit coupling, left out unless a result names it, is strong in At. In our r²SCAN tests it raised four astatides' formation energies by 0.2 eV per At atom, lowered KAtF₄'s by as much, and narrowed the astatides' gaps by up to 0.9 eV.", "The gap in r²SCAN+rVV10 is typically 20 to 30% too narrow, by our tests.", "With spin–orbit coupling a gap in r²SCAN+rVV10 is usually too narrow, so it needn't be nearer the real one than the gap without.", "r²SCAN+rVV10 can choose the wrong magnetic order, or give one to a crystal that really has none."], "caution": "The crystal's structure or ground state is in some doubt; see the notes after the results.", "structure": {"cell": {"a": 9.01, "b": 15.253, "c": 8.5, "beta": 111.73}, "sites": [["Rb", "2a", 0, 0, 0], ["Rb", "2a", 0, 0.3287, 0], ["Rb", "2b", 0, 0.8493, 0.5], ["Cm", "2a", 0, 0.6635, 0], ["At", "4c", 0.2014, 0.6609, 0.7602], ["At", "4c", 0.2337, 0.8084, 0.2372], ["At", "4c", 0.2284, 0.5194, 0.2435]], "relaxed_in": "r²SCAN+rVV10", "starting_structure": "a guess, made by putting other elements into another crystal's structure, with its cell estimated from like compounds, by learned potentials and a fit to DFT's volumes"}, "values": {"mean_charges_e": {"Rb": 0.81, "Cm": 1.73, "At": -0.69}, "mean_basin_volumes_Å3": {"Rb": 30.9, "Cm": 22.8, "At": 63.8}}, "ground_state": {"method": "r²SCAN+rVV10", "program": "our DFT code", "energy_above_hull_meV_per_atom": 62, "magnetic_order": "ferromagnetic", "kind_of_order_is_decided_in_this_method": false}, "notes_on_the_results": {"notes": ["The basins leave out 8% of the cell, where the density is under 0.001 electrons per bohr³.", "The remaining notes are on the crystal's structure and ground state.", "Another structure of this formula, one built by analogy with a form of Rb₃SmI₆, in space group P2_1/c, lies 35 meV per atom below the crystal.", "The magnetic order is undecided, since the lowest states are too close to rank with confidence. The spins lie 8.5 Å or more apart and hardly couple, so they would be paramagnetic at all but the lowest temperatures.", "The gap depends on the order: in r²SCAN+rVV10 and on the same k-points, another state, with opposed spins and no net moment, has a gap that is 0.08 eV wider."]}, "run_times": {"this_property": ["Our DFT code, r²SCAN+rVV10 single point with Bader charges (10 atoms, 80 k-points, spin-polarised): 1.7 min on 16 vCPUs (Intel Xeon)."]}}